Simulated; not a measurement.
{"reaction": "Ru(C2H5)Cp(CO)2 + PH3 → Ru(PH2)Cp(CO)2 + C2H6", "what": "Protolysis in the gas: the PH2 of PH3 takes the place of C2H5 on Ru, and that leaves with its H.", "abbreviations": {"Cp": "cyclopentadienyl, C5H5"}, "about": "One reaction of two uncharged molecules in the gas. The first is a precursor for atomic layer or chemical vapour deposition, a fragment of one or the product of its earlier exchanges, and the other a co-reactant, etchant, by-product or radical that it may meet. Such reactions run where doses overlap, and are only analogues of those on a surface. The reaction was listed by rule, so the same pair may react faster in another way, and its molecules may never have been made. Each is taken as a monomer, though some, such as BH3 and many of Al's, dimerise. Formulas show which atoms are joined, and no multiple bonds.", "method": {"program": "PySCF 2.15.1, in Gaussian basis sets with density fitting. Elements beyond Kr have scalar-relativistic core potentials, and lighter ones no relativity.", "search": "The learned potential OrbMol-v2 searched each molecule's shapes, conformers and spins. It sought the path from random guesses with the bonds half made, and by drawing the free molecules together, and followed each saddle down on both sides. Isomers of one complex are taken to interconvert freely.", "structures": "The lowest few forms of each molecule and the lowest path's saddles were relaxed in ωB97X-D3(BJ), in def2-TZVP with def2-SVP on C and H. So were that path's intermediates, and the reactants' complex and the deepest one where the potential binds them by over 34 kJ/mol, in one whole spin. That functional also gave the harmonic vibrations (by finite differences), the dipoles, the Mayer bond orders and the Hirshfeld charges, whose free atoms are spherical, spin-restricted Hartree–Fock ones.", "energies": "Single points on those structures in def2-TZVPD, with no counterpoise correction. ωB97M-V is the main method, and each molecule has the spin that is lowest in it. Open shells are unrestricted, and so is a singlet saddle, pair's complex or molecule with a partly filled d shell, where ωB97X-D3(BJ) finds that lower. Those states were tested for stability only in that functional, from which the others start. The d⁰ molecules of Cr, Ru and Os were tested too, unless a doubt says otherwise, but are taken as open shells only where all four functionals prefer that by 8 kJ/mol or more, since exact exchange favours it. Other singlet molecules are restricted and untested. r²SCAN has no exact exchange, and usually puts barriers too low. Spin–orbit coupling is left out, but for the levels of free O, OH and halogen atoms, which are from separate first-order PBE0 runs in our DFT code.", "thermal_terms": "Ideal gases at 1 bar, of rigid rotors with unscaled harmonic vibrations, each in one conformer. The entropy of modes under about 100 cm⁻¹ is damped by Grimme's formula. All the methods share these terms.", "rates": "Transition-state theory from the free reactants over each saddle, with Eckart's tunnelling. That is in series with their meeting, as hard spheres 5 Å across, and with the products' parting, by detailed balance with such a meeting (or for a single product, with its falling apart at kT/h). They're forward rates, in the limit of high pressure, with any complex in a steady state. An error of 10 kJ/mol changes one eightfold at 300 °C. The shared entropies' error can be tenfold too, and isn't in the spread."}, "known_errors": ["Against measurements on small molecules, ωB97M-V missed three of our five marks. Its reaction enthalpies are off by 7 kJ/mol on average (8%) in 27 cases with no transition metal, which passed, and by 20 (24%) in 14 with one, which missed. Its 16 rates of abstraction are off threefold on average, which passed. Its 12 other rates are off twentyfold, and their changes between like cases by 106%, which missed. The worst are its only two of transition metals: Ti(NMe2)4 with NH3 is ten million times too slow, for no known reason, and Fe(CO)4 with H2, which changes spin, 20,000 times too fast. Its 20 activation energies are off by 7 kJ/mol (42%), which missed. In that order CCSD(T), which lacks that Ti case, is off by 6%, 16%, elevenfold, eightfold and 21%. Four more cases have no calculated rate. Nearly all the rates are of silanes and germanes, and none is of Mo, W, Ru, Rh or Ir, nor of an exchange between centres, a silylation, an addition to an oxo or a transfer of O.", "In 47 random cases with a rate, most of them small, a separate search from other random starts gave one over ten times higher in 1 (2%), by 300,000 times, and over ten times lower in 2.", "DFT refines only the potential's lowest saddle for a stage, unless that fails. "], "molecules": {"Ru(C2H5)Cp(CO)2": {"spin": "singlet", "reacting_bonds": ["Ru–C 2.13 Å, order 0.91"], "charges_e": ["Ru +0.33"], "dipole_D": 2.94, "symmetry_number": 1}, "PH3": {"spin": "singlet", "reacting_bonds": ["H–P 1.42 Å, order 0.98"], "dipole_D": 0.72, "symmetry_number": 3}, "Ru(PH2)Cp(CO)2": {"spin": "singlet", "reacting_bonds": ["Ru–P 2.39 Å, order 0.95"], "charges_e": ["Ru +0.28"], "dipole_D": 3.89, "symmetry_number": 1}, "C2H6": {"spin": "singlet", "reacting_bonds": ["H–C 1.10 Å, order 0.98"], "dipole_D": 0.0, "symmetry_number": 6}}, "reaction_enthalpy_at_298_K_kJ_mol": {"ωB97M-V": -91.7, "PW6B95-D3(BJ)": -97.0, "PBE0-D3(BJ)": -98.6, "r²SCAN-D4": -91.9, "range": "6.9 kJ/mol, 7% of their mean size", "signs": "agree"}, "of_which_zero_point_kJ_mol": 8.6, "reaction_entropy_at_298_K_J_mol_K": 6.8, "ωB97M-V_reaction_free_energy_at_1_bar_kJ_mol": {"100 °C": -94.2, "200 °C": -94.9, "300 °C": -95.5, "400 °C": -96.0}, "paths": [{"whole_spin": "singlet", "tries": 160, "path": "The lowest found. A lower one may exist.", "stages": [{"saddle_between": "the reactants' complex and the products' complex, by descents on the potential, whose saddle is like this one", "imaginary_mode_cm-1": "912i", "enthalpy_over_the_free_reactants_at_298_K_kJ_mol": {"ωB97M-V": 197.1, "PW6B95-D3(BJ)": 187.8, "PBE0-D3(BJ)": 171.5, "r²SCAN-D4": 166.9, "range": "30.2 kJ/mol, 17% of their mean size", "signs": "agree"}, "of_which_zero_point_kJ_mol": -3.3, "entropy_at_298_K_J_mol_K": -145.8, "parting": ["Ru–C 2.20 Å, order 0.73", "H–P 1.81 Å, order 0.37"], "forming": ["Ru–P 2.45 Å, order 0.70", "H–C 1.54 Å, order 0.27"], "other_bonds_between_the_two": ["Ru–H 1.64 Å, order 0.36"], "charge_on_the_first_reactants_atoms_e": 0.05, "structure_Å": "Ru 0.00 0.00 0.00; C 2.14 -0.54 0.08; H 2.67 -0.44 1.05; H 2.02 -1.62 -0.06; C 2.99 0.10 -1.01; H 2.57 -0.06 -2.01; H 3.08 1.19 -0.86; H 4.01 -0.32 -1.00; C -1.07 -2.77 0.41; H -0.42 -3.65 0.40; C -0.91 -1.63 1.29; H -0.38 -1.68 2.25; C -1.98 -0.72 0.97; H -2.31 0.12 1.58; C -2.68 -1.27 -0.12; H -3.52 -0.78 -0.63; C -2.16 -2.55 -0.43; H -2.47 -3.19 -1.25; C -0.14 -1.00 -1.67; O -0.09 -1.51 -2.69; C 0.29 1.59 -0.94; O 0.43 2.58 -1.50; P 0.17 1.33 2.05; H 0.85 0.51 2.99; H 1.29 2.20 1.89; H 1.26 0.35 0.99"}]}], "rates": {"°C": [100, 200, 300, 400], "log10_rate_constant_cm3_per_molecule_and_s": {"ωB97M-V": [-41.4, -35.5, -31.6, -28.8], "PW6B95-D3(BJ)": [-40.1, -34.5, -30.8, -28.1], "PBE0-D3(BJ)": [-37.8, -32.7, -29.3, -26.9], "r²SCAN-D4": [-37.2, -32.2, -28.9, -26.5], "range": [4.2, 3.3, 2.7, 2.3]}, "ωB97M-V_log10_chance_per_collision": [-32.0, -26.2, -22.3, -19.6], "ωB97M-V_limited_at_300_°C_by": "a saddle", "ωB97M-V_tunnelling_factor_at_the_highest_saddle": [1.8, 1.4, 1.3, 1.2]}, "doubts": ["Some of these results are doubtful; see the notes after them."], "notes_on_the_results": {"doubts": ["On the potential the singlet saddle's descent towards the reactants stops in a strained form, about 165 kJ/mol over them. The way between the two wasn't sought, so the barrier may be higher."]}, "run_times": ["search over shapes, conformers and spins, with the learned potential OrbMol-v2, 4 runs (4 to 22 atoms): 12 to 219 s each on 4 vCPUs (AMD EPYC, Intel Xeon).", "ωB97X-D3(BJ) relaxations and vibrations, and single points in four functionals, in PySCF, 2 runs (18 to 22 atoms): 3,961 to 4,046 s each on 8 vCPUs (AMD EPYC).", "ωB97X-D3(BJ) relaxations and vibrations, and single points in four functionals, in PySCF, 2 runs (4 to 8 atoms): 21 to 34 s each on 4 vCPUs (AMD EPYC).", "search for a reaction's path, with the learned potential OrbMol-v2, 2 runs (26 atoms): 909 to 1,137 s each on 16 vCPUs (AMD EPYC, Intel Xeon).", "ωB97X-D3(BJ) saddle search and vibrations, and single points in four functionals, in PySCF (26 atoms): 3,839 s on 16 vCPUs (AMD EPYC)."]}